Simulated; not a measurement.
{"series": "Pairs of B on a site of Al with a defect on a site of Al in wurtzite AlN, at the charge -1", "what_changes": "the partner", "about": "These values are gathered from the members' own records, and the series may have further members that aren't given here. A pair of members is compared in the methods that have both. The methods disagree on it if two put it in opposite orders, each by more than any stated margin, and it's otherwise too close to tell if one is within that margin. Signs are counted likewise. A percentage is null where the mean size is within the margin. Agreement between methods doesn't show that they're right.", "quantities": [{"quantity": "the relaxation volume with the Fermi level tied to the valence band's edge, in Å³", "methods_and_checks": ["Plane-wave PAW DFT, from supercells' stresses, with each method on its own lattice. Against measurements, and as a share of their mean size, HSE06 missed the volumes of 12 dopants in Si, Ge, GaAs and diamond by 20% on average, the pressure shifts of 16 levels in Si, Ge, GaAs and InP by 19%, and the traceless dipoles of 6 defects in Si and diamond by 26%, with every clear sign right. Most of those levels' shifts are largely the band's own. No other host was checked, and so no oxide or nitride."], "members": [{"member": "Be on a site of Al", "HSE06": -13.9, "DD-r²SCAN": -13.5, "r²SCAN": -13.7}, {"member": "Ca on a site of Al", "HSE06": 6.4, "DD-r²SCAN": 6.5, "r²SCAN": 6.3}, {"member": "Ge on a site of Al", "HSE06": 3.3, "DD-r²SCAN": 3.4, "r²SCAN": 3.5}, {"member": "Hf on a site of Al", "HSE06": 5.4, "DD-r²SCAN": 5.7, "r²SCAN": 5.5}, {"member": "Li on a site of Al", "HSE06": -6.0, "DD-r²SCAN": -5.7, "r²SCAN": -6.1}, {"member": "Mg on a site of Al", "HSE06": -5.3, "DD-r²SCAN": -5.1, "r²SCAN": -5.2}, {"member": "Sc on a site of Al", "HSE06": -1.4, "DD-r²SCAN": -1.2, "r²SCAN": -1.2}, {"member": "Si on a site of Al", "HSE06": -4.9, "DD-r²SCAN": -4.7, "r²SCAN": -4.7}, {"member": "Y on a site of Al", "HSE06": 8.5, "DD-r²SCAN": 8.8, "r²SCAN": 8.7}, {"member": "Zr on a site of Al", "HSE06": 4.6, "DD-r²SCAN": 5.0, "r²SCAN": 4.9}, {"member": "a vacancy of Al", "HSE06": -6.3, "DD-r²SCAN": -6.1, "r²SCAN": -6.5}], "agreement": {"margin": 0.7, "all methods": {"on_each_member's_sign": {"agree": 11, "disagree": 0}, "on_each_pair's_order": {"agree": 51, "disagree": 0, "too_close_to_tell": 4}}, "DD-r²SCAN against HSE06": {"on_each_member's_sign": {"agree": 11, "disagree": 0}, "on_each_pair's_order": {"agree": 51, "disagree": 0, "too_close_to_tell": 4}, "mean_difference": 0.245, "mean_absolute_difference_as_percent_of_the_mean_size": 4.1, "mean_absolute_difference_in_changes_between_members_as_percent_of_their_mean_size": 1.5}, "r²SCAN against HSE06": {"on_each_member's_sign": {"agree": 11, "disagree": 0}, "on_each_pair's_order": {"agree": 51, "disagree": 0, "too_close_to_tell": 4}, "mean_difference": 0.1, "mean_absolute_difference_as_percent_of_the_mean_size": 2.9, "mean_absolute_difference_in_changes_between_members_as_percent_of_their_mean_size": 2.2}}}]}